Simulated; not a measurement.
{"series": "Guests at the (11-22)[1-100] symmetric tilt boundary of Ru (hcp)", "what_changes": "the guest", "about": "These values are gathered from the members' own records, and the series may have further members that aren't given here. A pair of members is compared in the methods that have both. The methods disagree on it if two put it in opposite orders, each by more than any stated margin, and it's otherwise too close to tell if one is within that margin. Signs are counted likewise. A percentage is null where the mean size is within the margin. Agreement between methods doesn't show that they're right.", "quantities": [{"quantity": "segregation energy, in eV: the guest's lowest form at the boundary less its lowest in the bulk, so negative where it's bound", "methods_and_checks": [{"for": ["H", "B", "C", "N", "O", "F", "Mg", "Al", "Si", "P", "S", "Cl", "Ti", "V", "Ni", "Cu", "Zn", "Ge", "Zr", "Nb", "Mo", "Pd", "Ag", "In", "Sn", "Hf", "Ta", "W", "Pt"], "about": "r²SCAN relaxations, from a learned potential's search, with the other methods as single points on those structures, scaled to their own lattices. They're at 0 K, with one guest in a small periodic cell. In our tests on 14 cases in metals, twice the area moved the lowest segregation energy by 0.04 eV on average (6% of the mean size, and at most 0.20 eV), and the change in the work of separation by 0.05 eV on average (5% of the mean size, and at most 0.39 eV). Harder searches on other potentials found a form over 0.05 eV lower, in the bulk or at the boundary, in none of 40 random cases, and on the faces in 1 of 40. This sort missed its lab check, of segregation energies in metals. Differences between guests' enthalpies in one metal were off by 0.43 eV, or 139% of their measured size. The median of three of our higher-energy boundaries stood for a polycrystal. Ours is the lowest site's energy at 0 K, while a measurement is made hot, and averages over many sites."}, {"for": ["Cr", "Mn", "Co"], "about": "r²SCAN relaxations, from a learned potential's search, with the other methods as single points on those structures, scaled to their own lattices. They're at 0 K, with one guest in a small periodic cell. In our tests on 14 cases in metals, twice the area moved the lowest segregation energy by 0.04 eV on average (6% of the mean size, and at most 0.20 eV), and the change in the work of separation by 0.05 eV on average (5% of the mean size, and at most 0.39 eV). Harder searches on other potentials found a form over 0.05 eV lower, in the bulk or at the boundary, in none of 40 random cases, and on the faces in 1 of 40. This sort missed its lab check, of segregation energies in metals. Differences between guests' enthalpies in one metal were off by 0.43 eV, or 139% of their measured size. The median of three of our higher-energy boundaries stood for a polycrystal. Ours is the lowest site's energy at 0 K, while a measurement is made hot, and averages over many sites."}], "members": [{"member": "H", "r²SCAN": -0.1, "PBEsol": -0.13, "RPBE": -0.1}, {"member": "B", "r²SCAN": -1.52, "PBEsol": -1.62, "RPBE": -1.41}, {"member": "C", "r²SCAN": -0.87, "PBEsol": -0.98, "RPBE": -0.79}, {"member": "N", "note": "In PBEsol, at the boundary, there's no value. Another form or spin state lies over 0.05 eV below r²SCAN's lowest there, in that method.", "r²SCAN": -0.66, "RPBE": -0.63}, {"member": "O", "r²SCAN": -0.67, "PBEsol": -0.7}, {"member": "F", "r²SCAN": -0.98, "PBEsol": -0.99, "RPBE": -0.93}, {"member": "Mg"}, {"member": "Al"}, {"member": "Si", "r²SCAN": -0.33, "RPBE": -0.32}, {"member": "P", "r²SCAN": -0.64, "PBEsol": -0.63, "RPBE": -0.61}, {"member": "S", "r²SCAN": -0.89, "PBEsol": -0.87, "RPBE": -0.82}, {"member": "Cl", "r²SCAN": -0.9, "PBEsol": -0.88, "RPBE": -0.81}, {"member": "Ti", "r²SCAN": -0.28, "PBEsol": -0.3, "RPBE": -0.28}, {"member": "V", "r²SCAN": -0.11, "PBEsol": -0.11, "RPBE": -0.09}, {"member": "Cr", "r²SCAN": -0.07}, {"member": "Mn", "r²SCAN": -0.18, "RPBE": -0.08}, {"member": "Co", "r²SCAN": -0.16, "PBEsol": -0.1, "RPBE": -0.1}, {"member": "Ni", "r²SCAN": -0.17, "PBEsol": -0.18, "RPBE": -0.16}, {"member": "Cu"}, {"member": "Zn"}, {"member": "Ge", "PBEsol": -0.38}, {"member": "Zr", "r²SCAN": -0.58, "PBEsol": -0.61, "RPBE": -0.55}, {"member": "Nb", "PBEsol": -0.37, "RPBE": -0.32}, {"member": "Mo", "r²SCAN": -0.15, "PBEsol": -0.17, "RPBE": -0.14}, {"member": "Pd", "PBEsol": -0.23}, {"member": "Ag"}, {"member": "In"}, {"member": "Sn", "r²SCAN": -0.56, "PBEsol": -0.58, "RPBE": -0.53}, {"member": "Hf", "r²SCAN": -0.54, "RPBE": -0.53}, {"member": "Ta", "PBEsol": -0.37, "RPBE": -0.33}, {"member": "W", "r²SCAN": -0.16, "PBEsol": -0.18, "RPBE": -0.15}, {"member": "Pt", "r²SCAN": -0.19, "PBEsol": -0.17, "RPBE": -0.17}]}, {"quantity": "change in the ideal work of separation, in eV for each guest, when the boundary is parted into two free faces, with the guest in its lowest form on or just under either face", "methods_and_checks": [{"for": ["H", "B", "C", "N", "O", "F", "Mg", "Al", "Si", "P", "S", "Cl", "Ti", "V", "Ni", "Cu", "Zn", "Ge", "Zr", "Nb", "Mo", "Pd", "Ag", "In", "Sn", "Hf", "Ta", "W", "Pt"], "about": "r²SCAN relaxations, from a learned potential's search, with the other methods as single points on those structures, scaled to their own lattices. They're at 0 K, with one guest in a small periodic cell. In our tests on 14 cases in metals, twice the area moved the lowest segregation energy by 0.04 eV on average (6% of the mean size, and at most 0.20 eV), and the change in the work of separation by 0.05 eV on average (5% of the mean size, and at most 0.39 eV). Harder searches on other potentials found a form over 0.05 eV lower, in the bulk or at the boundary, in none of 40 random cases, and on the faces in 1 of 40. This sort passed its lab check, of the sign of a guest's effect on cohesion in metals. Most of those measurements are loose, and the size of the change is unchecked."}, {"for": ["Cr", "Mn", "Co"], "about": "r²SCAN relaxations, from a learned potential's search, with the other methods as single points on those structures, scaled to their own lattices. They're at 0 K, with one guest in a small periodic cell. In our tests on 14 cases in metals, twice the area moved the lowest segregation energy by 0.04 eV on average (6% of the mean size, and at most 0.20 eV), and the change in the work of separation by 0.05 eV on average (5% of the mean size, and at most 0.39 eV). Harder searches on other potentials found a form over 0.05 eV lower, in the bulk or at the boundary, in none of 40 random cases, and on the faces in 1 of 40. This sort passed its lab check, of the sign of a guest's effect on cohesion in metals. Most of those measurements are loose, and the size of the change is unchecked."}], "members": [{"member": "H", "note": "In r²SCAN, on the faces, the cell without the guest is magnetic, which may be an artefact.", "r²SCAN": -0.91, "PBEsol": -0.78, "RPBE": -0.84}, {"member": "B", "note": "In r²SCAN, on the faces, the cell without the guest is magnetic, which may be an artefact.", "PBEsol": -0.37}, {"member": "C", "note": "In r²SCAN, on the faces, the cell without the guest is magnetic, which may be an artefact.", "r²SCAN": -0.9, "PBEsol": -0.77, "RPBE": -0.79}, {"member": "N", "note": "In PBEsol, at the boundary, there's no value. Another form or spin state lies over 0.05 eV below r²SCAN's lowest there, in that method. In r²SCAN, on the faces, the cell without the guest is magnetic, which may be an artefact.", "r²SCAN": -2.14, "RPBE": -2.13}, {"member": "O", "note": "In r²SCAN, on the faces, the cell without the guest is magnetic, which may be an artefact.", "r²SCAN": -3.61, "PBEsol": -3.77, "RPBE": -3.76}, {"member": "F", "note": "In r²SCAN, on the faces, the cell without the guest is magnetic, which may be an artefact.", "r²SCAN": -4.62, "PBEsol": -4.86, "RPBE": -4.61}, {"member": "Mg", "note": "In r²SCAN, on the faces, the cell without the guest is magnetic, which may be an artefact.", "r²SCAN": -1.65, "PBEsol": -1.86, "RPBE": -1.44}, {"member": "Al", "note": "In r²SCAN, on the faces, the cell without the guest is magnetic, which may be an artefact.", "r²SCAN": -0.89, "PBEsol": -0.98, "RPBE": -0.74}, {"member": "Si", "note": "In r²SCAN, on the faces, the cell without the guest is magnetic, which may be an artefact.", "r²SCAN": -1.33, "PBEsol": -1.31, "RPBE": -1.17}, {"member": "P", "note": "In r²SCAN, on the faces, the cell without the guest is magnetic, which may be an artefact.", "r²SCAN": -2.57, "PBEsol": -2.44, "RPBE": -2.38}, {"member": "S", "note": "In r²SCAN, on the faces, the cell without the guest is magnetic, which may be an artefact.", "r²SCAN": -4.07, "PBEsol": -3.95, "RPBE": -3.81}, {"member": "Cl", "note": "In r²SCAN, on the faces, the cell without the guest is magnetic, which may be an artefact.", "r²SCAN": -5.75, "PBEsol": -5.48, "RPBE": -5.57}, {"member": "Ti", "note": "In r²SCAN, on the faces, the cell without the guest is magnetic, which may be an artefact.", "r²SCAN": -0.21, "RPBE": -0.17}, {"member": "V", "note": "In r²SCAN, on the faces, the cell without the guest is magnetic, which may be an artefact.", "r²SCAN": -0.33, "PBEsol": -0.32}, {"member": "Cr", "r²SCAN": -0.4}, {"member": "Mn", "r²SCAN": -0.74, "RPBE": -0.44}, {"member": "Co", "note": "In r²SCAN, on the faces, the cell without the guest is magnetic, which may be an artefact.", "r²SCAN": -0.52, "PBEsol": -0.28, "RPBE": -0.32}, {"member": "Ni", "note": "In r²SCAN, on the faces, the cell without the guest is magnetic, which may be an artefact.", "r²SCAN": -0.56, "PBEsol": -0.6, "RPBE": -0.56}, {"member": "Cu", "note": "In r²SCAN, on the faces, the cell without the guest is magnetic, which may be an artefact.", "r²SCAN": -0.96, "PBEsol": -1.01, "RPBE": -0.95}, {"member": "Zn", "note": "In r²SCAN, on the faces, the cell without the guest is magnetic, which may be an artefact.", "r²SCAN": -1.23, "PBEsol": -1.32, "RPBE": -1.18}, {"member": "Ge", "note": "In r²SCAN, on the faces, the cell without the guest is magnetic, which may be an artefact.", "r²SCAN": -1.87, "PBEsol": -1.87, "RPBE": -1.71}, {"member": "Zr", "note": "In r²SCAN, on the faces, the cell without the guest is magnetic, which may be an artefact.", "r²SCAN": -0.99, "PBEsol": -1.1, "RPBE": -0.8}, {"member": "Nb", "note": "In r²SCAN, on the faces, the cell without the guest is magnetic, which may be an artefact.", "r²SCAN": -0.1, "PBEsol": -0.16, "RPBE": 0.01}, {"member": "Mo", "note": "In r²SCAN, on the faces, the cell without the guest is magnetic, which may be an artefact.", "r²SCAN": -0.12, "PBEsol": -0.11, "RPBE": -0.12}, {"member": "Pd", "note": "In r²SCAN, on the faces, the cell without the guest is magnetic, which may be an artefact.", "r²SCAN": -1.0, "PBEsol": -0.99, "RPBE": -1.0}, {"member": "Ag", "note": "In r²SCAN, on the faces, the cell without the guest is magnetic, which may be an artefact.", "r²SCAN": -1.91, "PBEsol": -1.86, "RPBE": -1.98}, {"member": "In", "note": "In r²SCAN, on the faces, the cell without the guest is magnetic, which may be an artefact.", "r²SCAN": -2.14, "PBEsol": -2.23, "RPBE": -2.04}, {"member": "Sn", "note": "In r²SCAN, on the faces, the cell without the guest is magnetic, which may be an artefact.", "r²SCAN": -2.32, "PBEsol": -2.38, "RPBE": -2.16}, {"member": "Hf", "note": "In r²SCAN, on the faces, the cell without the guest is magnetic, which may be an artefact.", "PBEsol": -0.74}, {"member": "Ta", "note": "In r²SCAN, on the faces, the cell without the guest is magnetic, which may be an artefact.", "r²SCAN": -0.06, "PBEsol": -0.02, "RPBE": -0.04}, {"member": "W", "note": "In r²SCAN, on the faces, the cell without the guest is magnetic, which may be an artefact.", "r²SCAN": -0.14, "PBEsol": -0.11, "RPBE": -0.14}, {"member": "Pt", "note": "In r²SCAN, on the faces, the cell without the guest is magnetic, which may be an artefact.", "r²SCAN": -0.7, "PBEsol": -0.7, "RPBE": -0.71}]}]}